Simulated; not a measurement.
{"subject": "a clean grain boundary", "material": "TaC (rock salt)", "boundary": "Σ19 (331)[1-10] symmetric tilt boundary", "method": "Plane-wave PAW DFT in our DFT code, at 0 K, without vibrations or spin–orbit coupling. The cell is a periodic bicrystal of 48 atoms, with two equivalent boundaries about 13 Å apart. r²SCAN relaxed its atoms (to 0.01 eV/Å, from a shaken start in place of the program's test for saddles) and its third vector, with the other two held at r²SCAN's bulk lattice. The boundary's energy is the bicrystal's excess over the perfect crystal, on the same k-points in the plane. The work of separation is the energy to part one boundary into two faces in 2 times its repeat, so it has no plastic work and no larger reconstruction. The faces are as the cut leaves them, and may keep part of the boundary. They may also be rough, or rebuild within that repeat as they relax. r²SCAN relaxed the faces on a coarser mesh, and their energy is on one as fine as the bicrystal's. Wherever its k-points in the plane aren't the bicrystal's, the work counts from a further single point of the bicrystal on them. The values in PBEsol and RPBE are single points on r²SCAN's structures, scaled evenly to each method's own bulk volume. The bicrystal's mesh has 168 k-points, a Gaussian smearing of 0.15 eV is extrapolated to none, and the smooth cutoff's middle is 450 eV in r²SCAN, 450 eV in PBEsol and 450 eV in RPBE. The search for lower electronic states was on for these energies.", "search": "Potentials only proposed the structures. 757 trials, many with annealing, varied the grains' slide and the boundary's number of atoms, in repeats of up to 2 coincidence cells, at the crystal's own composition. Most ran on the learned potential NEP89, and the learned potential PET-MAD ranked the best. The first two searches, which were independent, ended on the same energy. r²SCAN relaxed 4 candidates, and this is the lowest that ended soundly, or the simplest within 0.003 J/m² plus 0.7% of it. The cut is the weaker in r²SCAN of the two weakest that the potential found in 461 trials, in the boundary's own repeat and a larger one. It tried flat and wavy cuts, and others from annealing which side each atom goes to, on a fitted count of broken bonds.", "lab_check": "Our energies of conducting compounds' boundaries have no lab check, as we found no usable measurement.", "our_tests": "These are of samples from all our crystals. Of 62 boundaries searched again, about three times as long and from other seeds, 4 fell by 3 to 5% in energy and no other by over 1%. In 30, grains 1.7 times as thick changed the energy by 1.3% on average (at most 6.5%), and the excess volume by 0.03 Å (10% of its mean). Relaxing 13 again, with no symmetry and the program's own tolerances and test for saddles, left 12 within 0.5%, while one grain of the other transformed. On six, VASP's r²SCAN was within 3% of our DFT code's in the work of separation, and in the energy within 4%, or 0.003 J/m² for a twin of 0.02.", "doubts": ["Its work of separation is an upper bound, as a larger repeat or a further search may find a weaker cut."], "geometry": {"relation": "The upper grain is the lower one turned by 180° about the boundary's normal.", "disorientation_deg": 26.5, "lower_grain's_directions": {"x": "[1-10]", "y": "[11-6]"}, "r²SCAN_lattice_constants_A": [4.462, 4.462, 4.462], "in_series": ["symmetric tilt about [1-10], at 153.5° (the tilt angle, which is 0° on (001))"]}, "boundary_energy_J_m2": {"r²SCAN": 1.992, "PBEsol": 2.057, "RPBE": 1.813}, "work_of_separation_J_m2": {"r²SCAN": 4.19, "PBEsol": 4.48, "RPBE": 3.42}, "agreement": "The methods agree on the sign of the boundary's energy, and span 12% of r²SCAN's value. The methods agree on the sign of the work of separation, and span 25% of r²SCAN's value.", "r²SCAN_plain_faces": {"about": "r²SCAN relaxed the perfect crystal's slab, 14 Å thick or more and in its smallest repeat, at the flat cut on this plane that the potential found weakest. Where the grains' planes differ, it's the mean of their two slabs. They weren't rebuilt, and here lie well above the faces that the boundary's own cut leaves. The work to those faces is the work of that cleaving less the boundary's energy.", "work_of_cleaving_the_perfect_crystal_J_m2": 7.25, "work_of_separation_to_those_faces_J_m2": 5.26}, "r²SCAN_form": {"about": "A bond joins unlike atoms within 2.79 Å, so any between like atoms go uncounted. An atom is disturbed if its nearest shells, of twelve or more atoms, lie, as a root mean square, over a tenth of the shortest bond from their places in either grain. A hole's radius is the distance from its middle to the nearest nucleus. Counts are for one boundary.", "excess_volume_A3_per_A2": 0.37, "repeat_in_coincidence_cells": 1, "repeat's_area_A2": 21.7, "the_boundary's_plane_is": "no mirror or glide plane", "disturbed_atoms_per_nm2": 59.9, "net_bonds_missing_per_nm2": 13.8, "bonds_cut_in_separation_per_nm2": 30.0, "shortest_distances_A": {"bicrystal": {"C–C": 1.47, "C–Ta": 2.12, "Ta–Ta": 2.95}, "bulk": {"C–C": 3.16, "C–Ta": 2.23, "Ta–Ta": 3.16}}, "roomiest_hole's_radius_A": {"bicrystal": 2.19, "bulk": 1.93}}, "r²SCAN_sites": {"about": "The 12 most disturbed of the boundary's unlike sites, and then the bulk's.", "columns": ["element", "height_over_the_boundary_A", "in_each_repeat", "bonds", "shortest_bond_A", "mean_bond_A", "voronoi_volume_A3", "bader_charge_e"], "rows": [["C", -0.01, 1, 4, 2.13, 2.2, 10.3, -1.27], ["C", 0.74, 1, 6, 2.4, 2.5, 11.6, -1.17], ["Ta", 0.1, 1, 5, 2.16, 2.25, 13.2, 1.57], ["Ta", 1.68, 1, 5, 2.12, 2.25, 13.4, 1.59], ["Ta", -0.93, 1, 5, 2.21, 2.24, 13.0, 1.53], ["C", 2.18, 1, 5, 2.12, 2.17, 12.2, -1.84], ["C", -1.32, 1, 6, 2.16, 2.21, 10.7, -2.04], ["Ta", 2.63, 1, 6, 2.14, 2.29, 11.9, 1.91], ["C", -2.45, 1, 6, 2.16, 2.21, 10.6, -1.96], ["Ta", -1.82, 1, 6, 2.14, 2.29, 12.6, 1.6], ["C", 3.06, 1, 6, 2.15, 2.23, 11.1, -2.02], ["Ta", 3.69, 1, 6, 2.21, 2.22, 11.0, 1.98], ["Ta", "bulk", null, 6, 2.23, 2.23, 11.1, 2.01], ["C", "bulk", null, 6, 2.23, 2.23, 11.1, -2.01]]}, "r²SCAN_other_forms": [{"repeat_in_coincidence_cells": 1, "boundary_energy_J_m2": 2.116, "excess_volume_A3_per_A2": 0.46}, {"repeat_in_coincidence_cells": 2, "boundary_energy_J_m2": 2.144, "excess_volume_A3_per_A2": 0.52}], "r²SCAN_structure": {"about": "The relaxed bicrystal, in Cartesian Å. One boundary lies at z = 12.66, and the other at about 0.", "cell": [[3.155, 0.0, 0.0], [-1.578, 6.876, 0.0], [0.0, 0.0, 25.315]], "atoms": ["Ta 1.58 1.88 0.10", "C 0.00 0.19 0.74", "Ta 1.58 4.51 1.68", "C 1.58 2.46 2.18", "Ta 1.58 0.37 2.63", "C 0.00 5.00 3.06", "Ta 0.00 2.82 3.69", "C 0.00 0.65 4.12", "Ta 1.58 5.36 4.63", "C 1.58 3.19 5.19", "Ta 1.58 1.01 5.64", "C 0.00 5.73 6.20", "Ta 0.00 3.56 6.68", "C 0.00 1.38 7.21", "Ta 1.58 6.10 7.74", "C 1.58 3.91 8.24", "Ta 1.58 1.74 8.78", "C 0.00 6.45 9.27", "Ta 0.00 4.29 9.81", "C 0.00 2.13 10.21", "Ta 1.58 6.80 10.83", "C 1.58 4.60 11.34", "Ta 1.58 2.42 11.73", "C 0.00 1.07 12.65", "Ta 0.00 4.99 12.76", "C 1.58 6.68 13.40", "Ta 0.00 2.36 14.33", "C 0.00 4.42 14.84", "Ta 0.00 6.51 15.29", "C 1.58 1.87 15.72", "Ta 1.58 4.06 16.34", "C 1.58 6.23 16.78", "Ta 0.00 1.52 17.28", "C 0.00 3.68 17.85", "Ta 0.00 5.87 18.30", "C 1.58 1.14 18.86", "Ta 1.58 3.31 19.34", "C 1.58 5.50 19.87", "Ta 0.00 0.78 20.40", "C 0.00 2.96 20.89", "Ta 0.00 5.13 21.44", "C 1.58 0.43 21.93", "Ta 1.58 2.59 22.46", "C 1.58 4.74 22.87", "Ta 0.00 0.08 23.49", "C 0.00 2.28 23.99", "Ta 0.00 4.46 24.38", "C 1.58 5.81 25.30"]}, "run_times": ["search for the boundary's low forms, on the learned potential NEP89 (in LAMMPS) and the learned potential PET-MAD, 2 runs: 266 to 331 s each on 16 vCPUs (AMD EPYC).", "r²SCAN relaxation of the bulk, in our DFT code (2 atoms): 16 s on 16 vCPUs (AMD EPYC).", "r²SCAN relaxation of one form of the boundary, with single points of it and of the perfect crystal, in our DFT code, 4 runs (48 to 96 atoms): 389 to 1,109 s each on 16 vCPUs (AMD EPYC 9755, Intel Xeon).", "r²SCAN single points of the bicrystal and the perfect crystal, in our DFT code, 3 runs (48 to 96 atoms): 798 to 4,411 s each on 16 vCPUs (AMD EPYC, Intel Xeon).", "search for the weakest cut, on the learned potential PET-MAD, 2 runs (48 to 96 atoms): 63 to 116 s each on 16 vCPUs (AMD EPYC).", "r²SCAN relaxation and single point of the cleaved cell, in our DFT code, 2 runs (28 to 48 atoms): 714 to 4,037 s each on 16 vCPUs (Intel Xeon).", "search for the weakest cut, by annealing on broken bonds and then on the learned potential PET-MAD, 2 runs (48 to 96 atoms): 87 to 173 s each on 16 vCPUs (AMD EPYC, Intel Xeon).", "r²SCAN relaxation and single point of the cleaved cell, in our DFT code, 2 runs (96 atoms): 61 to 115 s each on one H100.", "r²SCAN single point of the bicrystal, on the k-points of its wider cleaved cell, in our DFT code (48 atoms): 36 s on one H100.", "PBEsol relaxation of the bulk, in our DFT code (2 atoms): 16 s on 16 vCPUs (AMD EPYC).", "PBEsol single points of the bicrystal and the perfect crystal, in our DFT code (48 atoms): 922 s on 16 vCPUs (AMD EPYC).", "PBEsol single point of the cleaved cell, in our DFT code (96 atoms): 42 s on one H100.", "PBEsol single point of the bicrystal, on the k-points of its wider cleaved cell, in our DFT code (48 atoms): 26 s on one H100.", "RPBE relaxation of the bulk, in our DFT code (2 atoms): 18 s on 16 vCPUs (AMD EPYC).", "RPBE single points of the bicrystal and the perfect crystal, in our DFT code (48 atoms): 288 s on 16 vCPUs (AMD EPYC).", "RPBE single point of the cleaved cell, in our DFT code (96 atoms): 41 s on one H100.", "RPBE single point of the bicrystal, on the k-points of its wider cleaved cell, in our DFT code (48 atoms): 18 s on one H100.", "search for the perfect crystal's weakest flat cut, on the learned potential PET-MAD (28 atoms): 14 s on 8 vCPUs (Intel Xeon)."]}